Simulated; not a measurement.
{"formula": "Gd7YO12", "space_group": "I2_12_12_1", "property": "refractive index and optical absorption", "method": {"name": "r²SCAN by independent particles, moved to HSE06's gap, without excitons, local fields, phonons or spin–orbit coupling", "program": "dft", "known_error": "We have no test on magnets, and in our tests on 54 other crystals with direct gaps over 1.2 eV, it missed the refractive index measured below the gap by 3% on average."}, "notes": ["In a magnet one shift for all transitions is crude, and those within an ion's own shell, which colour many such crystals, are missing. r²SCAN misplaces the f levels of Gd, so the transitions from or to them are unreliable.", "The remaining notes are on the crystal's structure and ground state.", "The gap in r²SCAN is typically 20 to 30% too narrow, by our tests.", "r²SCAN can choose the wrong magnetic order, or give one to a crystal that really has none."], "caution": "The crystal's structure or ground state is in some doubt; see the notes after the results.", "values": {"refractive_index_at_long_wavelengths": 1.95, "electronic_permittivity": 3.79, "refractive_index_at_589_nm": 1.98, "birefringence_at_long_wavelengths": 0.0, "birefringence_at_589_nm": 0.0, "abbe_number": 41, "onset_of_direct_absorption_at_1_per_μm_eV": 5.35, "onset_above_band_gap_eV": 0.15, "onset_of_direct_absorption_at_10_per_μm_eV": 5.93, "direct_absorption_at_589_nm_per_μm": 0, "efficiency_of_an_ideal_solar_cell_0.5_μm_thick_by_direct_absorption_percent": 0.0}, "structure": {"cell": {"a": 10.778, "b": 10.773, "c": 10.782}, "sites": [["Gd", "4a", 0.2183, 0, 0.25], ["Gd", "4a", 0.7194, 0, 0.25], ["Gd", "4b", 0.25, 0.7814, 0], ["Gd", "4c", 0, 0.25, 0.2177], ["Gd", "4c", 0, 0.25, 0.7192], ["Gd", "8d", 0.0003, 0.0013, 0.9992], ["Y", "4b", 0.25, 0.2821, 0], ["O", "8d", 0.0988, 0.1401, 0.3707], ["O", "8d", 0.1013, 0.3574, 0.8716], ["O", "8d", 0.1293, 0.0992, 0.6412], ["O", "8d", 0.1298, 0.4003, 0.1392], ["O", "8d", 0.1407, 0.3711, 0.5994], ["O", "8d", 0.1423, 0.131, 0.098]], "relaxed_in": "r²SCAN", "starting_structure": "a guess, made by putting other elements into another crystal's structure, and relaxing or resizing it with learned potentials"}, "ground_state": {"method": "r²SCAN", "program": "dft", "energy_above_hull_meV_per_atom": 1, "magnetic_order": "ferrimagnetic", "kind_of_order_is_decided_in_this_method": false}, "notes_on_the_results": {"notes": ["Every transition is moved up by 1.22 eV, which makes the least direct gap 5.24 eV, as in HSE06. The band gap in HSE06 is 5.21 eV, and without phonons nothing is absorbed between the two.", "The transition across r²SCAN's least direct gap, at Γ, is allowed: its Kane energy 2|p|²/m is 1.26 eV, as a mean over polarisations (1.8 along a, 0.00 along b and 1.9 along c). That is summed over the 3 transitions within about 0.03 eV of the lowest.", "The polarisations' onsets lie close together: their spread, from where one reaches 1 per μm to where all do, is 0.04 eV.", "Up to 12 eV, the mean ε₂, smoothed, has peaks of 4.5 at 9.3 eV and 5.4 at 11.2 eV.", "The onsets share the error of HSE06's gap. In our tests on crystals other than halides to which it gave 4 to 6 eV, HSE06 missed 14 measured band gaps by 0.4 eV on average, nearly always too narrow, and 28 edges of absorption by as much, either way.", "The remaining notes are on the crystal's structure and ground state.", "The magnetic order is undecided, since the lowest states are too close to rank with confidence."]}, "run_times": {"this_property": ["HSE06 single point with band energies (40 atoms, 2×2×2 k-mesh, bands at 1 k-point, spin-polarised): 80 s on 32 vCPUs (AMD EPYC).", "r²SCAN single point with independent-particle optics, 2 runs (40 atoms, 72 k-points, spin-polarised): 6.1 min (1 k-point for the optics, 250 empty bands) and 30 min (307 empty bands) on 16 vCPUs (AMD EPYC).", "Together these used 10 vCPU-hours."]}}